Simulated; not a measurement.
{"material": "P4/mbm Hf₃Ge₂(110) on Fm-3m PbS(110)", "family": "metals on semiconductors and insulators", "design": {"substrate": "PbS", "film": "Hf3Ge2", "fit": 1}, "method": "One abrupt interface between two stoichiometric slabs in vacuum, at 0 K, with the film strained to the substrate. Indices are on the axes of each space group's standard setting. Each crystal was relaxed beforehand in r²SCAN+rVV10 in VASP. The learned potential PET-MAD ranked its faces and endings, and with D3 chose the arrangement, and but for magnetic metals and some other magnets set the film's thinning and inner displacements and each slab's far face, which DFT holds as they are. r²SCAN+rVV10 in our DFT code (PAW, 480 eV, dipole correction) relaxed up to 6 Å on each side of the interface, and the same atoms of each slab alone, for up to three pairs of endings. The values are those of the pair with the highest work of separation less the cost of its two cuts, which is the potential's less what the bare slabs gain in DFT. Band edges are those of the unstrained bulk crystals in HSE06, plus any spin–orbit shift, lined up by the atoms' potentials in each slab's middle, and followed to the interface along any field there. The spin–orbit shifts of PbS are HSE06's own, on that build. They're how far the whole zone's edges move, against the mean potential, when the coupling is turned on.", "check_against_measurements": {"summary": "The barriers were compared with published measurements on 249 pairs, whatever face was measured and with a pair's two barriers related by its measured gap, and were 0.45 eV off for electrons and 0.53 for holes (root mean square), with the largest misses on wide gaps. Their differences between two substrates under one metal beat predicting none, though for electrons only narrowly without the gaps of over 5 eV, but those between two metals on one substrate didn't: they were 0.44 eV off against 0.38, though 70% of those measured at 0.2 eV or more had the right sign. The works were compared with those of 62 pairs, mostly from liquid drops on ceramics or glass and then raised by 28% (the median by which the solid metals' calculated surface energies exceed their liquids' measured surface tensions), and were 0.76 J/m² too high on average, most of all on nitrides, SiC and diamond, and their differences were worse than predicting none (1.04 against 0.54 J/m²). The dipole is unchecked. Where two metals' barriers were calculated to differ by 0.65 eV or more, the measured difference was typically a third of that, so a ranking of metals is the calculation's, and may not hold in real contacts. The 25 electron barriers that were calculated at 0.6 eV or less, with 1.5 eV or more for holes, were 0.5 eV too low on average. About a fifth of the library was added after this comparison: most of its magnets, ordered alloys and semimetals, every crystal of over 24 atoms, and those with Pr, Nd or a noble gas. Eleven electron barriers with those metals, seven of them Cr's, were then 0.77 eV off, or 0.43 without Cr on BN, which was 2.2 eV too low. Three more were stopped unfinished.", "properties": {"electron barrier": {"bar": "missed, with an error in a change of substrate of 0.63 eV, against a bar of 0.40 and 1.31 for predicting no change", "least_change_taken_as_resolved": "0.65 eV"}, "hole barrier": {"bar": "missed, with an error in a change of substrate of 0.80 eV, against a bar of 0.40 and 1.71 for predicting no change", "least_change_taken_as_resolved": "0.8 eV"}}, "failed": {"a barrier's change between two metals on one substrate": "an error of 0.44 eV, against a bar of 0.40 and 0.38 for predicting no change", "work of separation": "an error in a change of 1.04 J/m², against a bar of 0.45 and 0.54 for predicting no change"}}, "known_limit": "Against measurements of liquid metals on crystals with a gap, this method's works of separation did worse than predicting no change. They are those of ideal, clean faces, and can be many times the measured ones, above all on diamond, SiC and nitrides. Our DFT code often warns that a k-mesh, which is shifted off Γ, lacks the crystal's symmetry. For 107 bulk crystals with that warning, the HSE06 gaps were within 0.1 eV of VASP's. Its effect on the slabs is untested.", "warnings": ["Nothing tests how far the two crystals would react in time, or whether this interface could be grown. Other faces, endings or oxygen contents can give very different values."], "caution": "Some of these results are doubtful; see the notes after them.", "substrate": {"formula": "PbS", "space_group": "Fm-3m", "lattice_lengths_A": [5.944, 5.944, 5.944], "face": "(110)", "cells_in_the_ending": 1, "outer_planes_before_relaxing": "PbS, PbS at 2.1 Å", "on_the_relaxed_bare_face": "each element's outermost atom lies at a depth of 0.0 Å for Pb and 0.1 Å for S", "hse06_gap_eV": 0.3, "r2scan_rvv10_gap_without_spin_orbit_coupling_eV": 0.59, "spin_orbit_coupling_included": true, "bare_ionisation_energy_eV": 4.57, "bare_electron_affinity_eV": 4.26}, "film": {"formula": "Hf3Ge2", "space_group": "P4/mbm", "lattice_lengths_A": [7.088, 7.088, 3.684], "face": "(110)", "cells_in_the_ending": 1, "outer_planes_before_relaxing": "Ge, Hf at 0.4 Å, Hf₂ at 1.2 Å, Hf at 2.0 Å", "on_the_relaxed_bare_face": "each element's outermost atom lies at a depth of 0.0 Å for Ge and 0.5 Å for Hf", "note": "The lattice lengths are the unstrained crystal's, and the bare levels the strained film's.", "bare_work_function_eV": 4.41}, "fit": "2 cells of Hf₃Ge₂(110) on 3 of PbS(110), with [001] along [1-1-2], in 75.0 Å² and 126 atoms; the film is strained by +2.7% and −1.2% in the plane and −0.4% along its normal", "values": {"electron_barrier_eV": null, "hole_barrier_eV": null, "work_of_separation_J_per_m2": 2.18, "shortest_distance_across_A": 2.28, "interface_dipole_eV": null}, "standard_errors": {"electron_barrier_eV": null, "hole_barrier_eV": null, "interface_dipole_eV": null}, "definitions": {"electron_barrier_eV": "The substrate's conduction edge less the Fermi level.", "hole_barrier_eV": "The Fermi level less the substrate's valence edge.", "work_of_separation_J_per_m2": "The energy to part the interface into two relaxed slabs, with the film still strained.", "shortest_distance_across_A": "The shortest distance between an atom of the substrate and one of the film.", "interface_dipole_eV": "How far joining raises the film's levels against the substrate's, from where a common vacuum level puts them.", "standard_errors": "Rough allowances for tied endings, a field in a slab, charge in r²SCAN's bands or a semimetal's gap on the k-mesh. They aren't statistical, and leave out the method's own error."}, "search": ["the learned potential PET-MAD, with D3's dispersion, relaxed 30 placings of 3 pairs of endings, and has a work of separation of 2.18 J/m² for this one", "PbS ends, before relaxing and in one cell of its face, in PbS, PbS at 2.1 Å", "Hf₃Ge₂ ends, before relaxing and in one cell of its face, in Ge, Hf at 0.4 Å, Hf₂ at 1.2 Å, Hf at 2.0 Å"], "other_endings": null, "bonding": "shortest distance across 2.28 Å (Ge–S, the film's atom first); contacts within 1.17 times their covalent radii and 0.7 Å of both atoms' shortest: Ge–S 1.3 per nm² at 2.28 Å, Hf–S 8.0 per nm² at 2.48–2.63 Å, Ge–Pb 2.7 per nm² at 2.87–2.94 Å, Hf–Pb 6.7 per nm² at 3.03–3.28 Å", "structure": {"cell_A": [[4.203, 5.944, 0.0], [-8.407, 5.944, 0.0], [0.0, 0.0, 50.4]], "symbols": "Pb S Pb S Pb S Pb S Pb S Pb S Pb S Pb S Pb S Pb S Pb S Pb S Pb S Pb S Pb S Pb S Pb S Pb S Pb S Pb S Pb S Pb S Pb S Pb S Pb S Pb S Pb S Pb S Pb S Pb S Pb S Pb S Pb S Hf Hf Ge Ge Ge Hf Hf Hf Hf Ge Hf Hf Ge Ge Ge Hf Hf Hf Hf Ge Hf Hf Ge Ge Ge Hf Hf Hf Hf Ge Hf Hf Ge Ge Ge Hf Hf Hf Hf Ge Hf Hf Ge Ge Ge Hf Hf Hf Hf Ge Hf Hf Ge Ge Ge Hf Hf Hf Hf Ge", "substrate_atoms": 66, "positions_from_the_learned_potential_A": [[-4.2, 6.17, 6.96], [-4.21, 8.83, 7.03], [-2.1, 8.96, 8.87], [-2.1, 5.98, 8.81], [-4.2, 6.03, 11.18], [-4.2, 8.81, 11.2], [-2.1, 8.92, 13.2], [-2.1, 5.94, 13.2], [-4.2, 5.94, 15.3], [-4.2, 8.92, 15.3], [-2.1, 8.92, 17.4], [-2.1, 5.94, 17.4], [-4.2, 5.94, 19.5], [-4.2, 8.92, 19.5], [-2.1, 8.92, 21.61], [-2.1, 5.94, 21.61], [-4.23, 5.98, 23.76], [-4.19, 8.94, 23.76], [-2.09, 8.87, 25.73], [-2.07, 6.07, 25.71], [-4.38, 4.95, 27.78], [-3.17, 8.32, 28.74], [0.0, 0.22, 6.96], [-0.0, 2.88, 7.03], [2.1, 3.02, 8.87], [-6.3, 5.98, 8.81], [-0.0, 0.08, 11.18], [0.0, 2.87, 11.2], [2.1, 2.97, 13.2], [-6.3, 5.94, 13.2], [0.0, 0.0, 15.3], [-0.0, 2.97, 15.3], [-6.3, 8.92, 17.4], [-6.3, 5.94, 17.4], [0.0, 0.0, 19.5], [-0.0, 2.97, 19.5], [2.1, 2.97, 21.61], [-6.3, 5.94, 21.61], [4.15, 5.95, 23.86], [-0.02, 2.96, 23.99], [2.06, 2.93, 25.9], [-6.2, 6.1, 25.79], [-3.88, 11.34, 28.46], [-0.17, 2.71, 27.73], [0.0, 6.17, 6.96], [-0.0, 8.83, 7.03], [-2.1, 3.02, 8.87], [2.1, 5.98, 8.81], [-0.0, 6.03, 11.18], [0.0, 8.81, 11.2], [-2.1, 2.97, 13.2], [2.1, 5.94, 13.2], [-0.0, 5.94, 15.3], [-4.2, 2.97, 15.3], [-2.1, 2.97, 17.4], [2.1, 5.94, 17.4], [-0.0, 5.94, 19.5], [-4.2, 2.97, 19.5], [-2.1, 2.97, 21.61], [2.1, 5.94, 21.61], [-0.02, 5.91, 23.78], [-0.09, 8.92, 23.72], [-2.32, 2.71, 25.87], [2.0, 5.97, 25.75], [-0.58, 5.37, 28.08], [0.66, 8.16, 29.15], [-1.61, 5.22, 43.2], [-4.69, 7.4, 43.2], [-1.09, 2.62, 43.44], [-7.32, 7.02, 43.44], [-4.2, 4.82, 42.28], [1.05, 3.34, 41.84], [-6.3, 6.3, 40.89], [-2.1, 3.34, 40.89], [-3.15, 6.31, 40.14], [0.0, 1.85, 39.77], [-5.94, 8.28, 38.43], [-0.36, 4.33, 38.42], [-5.31, 5.61, 38.43], [-3.09, 4.03, 38.42], [0.0, 1.85, 37.12], [-3.15, 6.31, 36.75], [-2.1, 3.33, 35.93], [-6.3, 6.31, 35.93], [1.06, 3.33, 35.11], [-4.2, 4.82, 34.75], [-1.74, 5.3, 33.44], [-4.56, 7.28, 33.44], [-1.13, 2.64, 33.43], [-7.28, 6.99, 33.43], [-4.21, 4.77, 32.1], [1.08, 3.37, 31.88], [-6.22, 6.34, 30.92], [-2.13, 3.34, 30.86], [-3.14, 6.33, 30.23], [0.15, 1.95, 29.86], [0.49, 8.19, 43.2], [-2.59, 10.37, 43.2], [1.01, 5.59, 43.44], [-5.22, 9.99, 43.44], [-2.1, 7.79, 42.28], [3.15, 6.31, 41.84], [-4.2, 9.28, 40.89], [-0.0, 6.31, 40.89], [-1.05, 9.28, 40.14], [2.11, 4.82, 39.77], [-3.84, 11.25, 38.43], [1.74, 7.3, 38.42], [-3.21, 8.58, 38.43], [-0.99, 7.01, 38.42], [2.11, 4.82, 37.12], [-1.05, 9.28, 36.75], [0.0, 6.3, 35.93], [-4.2, 9.28, 35.93], [3.16, 6.3, 35.11], [-2.1, 7.79, 34.76], [0.36, 8.29, 33.46], [-2.46, 10.27, 33.43], [0.98, 5.64, 33.45], [-5.16, 9.97, 33.46], [-2.07, 7.77, 32.16], [3.15, 6.3, 31.79], [-4.37, 9.19, 30.92], [0.06, 6.38, 30.91], [-1.31, 9.32, 30.17], [2.03, 4.78, 29.79]], "relaxed_positions_A": [[-4.2, 6.17, 6.96], [-4.21, 8.83, 7.03], [-2.1, 8.96, 8.87], [-2.1, 5.98, 8.81], [-4.2, 6.03, 11.18], [-4.2, 8.81, 11.2], [-2.1, 8.92, 13.2], [-2.1, 5.94, 13.2], [-4.2, 5.94, 15.3], [-4.2, 8.92, 15.3], [-2.1, 8.92, 17.4], [-2.1, 5.94, 17.4], [-4.2, 5.94, 19.5], [-4.2, 8.92, 19.5], [-2.1, 8.92, 21.61], [-2.1, 5.94, 21.61], [-4.23, 5.96, 23.72], [-4.17, 8.94, 23.75], [-2.05, 8.87, 25.73], [-1.99, 6.01, 25.77], [-4.29, 4.94, 27.76], [-3.26, 8.3, 28.72], [0.0, 0.22, 6.96], [-0.0, 2.88, 7.03], [2.1, 3.02, 8.87], [-6.3, 5.98, 8.81], [-0.0, 0.08, 11.18], [0.0, 2.87, 11.2], [2.1, 2.97, 13.2], [-6.3, 5.94, 13.2], [0.0, 0.0, 15.3], [0.0, 2.97, 15.3], [-6.3, 8.92, 17.4], [-6.3, 5.94, 17.4], [0.0, 0.0, 19.5], [0.0, 2.97, 19.5], [2.1, 2.97, 21.61], [-6.3, 5.94, 21.61], [4.15, 5.93, 23.85], [0.02, 2.95, 23.96], [2.12, 2.91, 25.89], [-6.2, 6.05, 25.77], [-3.91, 11.29, 28.41], [-0.15, 2.71, 27.66], [0.0, 6.17, 6.96], [-0.0, 8.83, 7.03], [-2.1, 3.02, 8.87], [2.1, 5.98, 8.81], [-0.0, 6.03, 11.18], [0.0, 8.81, 11.2], [-2.1, 2.97, 13.2], [2.1, 5.94, 13.2], [0.0, 5.94, 15.3], [-4.2, 2.97, 15.3], [-2.1, 2.97, 17.4], [2.1, 5.94, 17.4], [0.0, 5.94, 19.5], [-4.2, 2.97, 19.5], [-2.1, 2.97, 21.61], [2.1, 5.94, 21.61], [0.01, 5.86, 23.77], [-0.08, 8.93, 23.7], [-2.31, 2.71, 25.81], [2.0, 5.94, 25.75], [-0.72, 5.33, 28.15], [0.65, 8.19, 29.09], [-1.64, 5.22, 43.22], [-4.73, 7.41, 43.22], [-1.13, 2.63, 43.46], [-7.35, 7.03, 43.46], [-4.24, 4.83, 42.29], [1.01, 3.34, 41.86], [-6.33, 6.31, 40.91], [-2.14, 3.34, 40.91], [-3.18, 6.31, 40.15], [-0.03, 1.86, 39.78], [-5.97, 8.29, 38.44], [-0.39, 4.34, 38.44], [-5.35, 5.62, 38.44], [-3.12, 4.04, 38.44], [-0.03, 1.86, 37.13], [-3.18, 6.32, 36.77], [-2.13, 3.34, 35.95], [-6.33, 6.32, 35.95], [1.02, 3.34, 35.12], [-4.24, 4.83, 34.74], [-1.77, 5.3, 33.4], [-4.61, 7.31, 33.39], [-1.14, 2.64, 33.44], [-7.33, 7.01, 33.42], [-4.26, 4.75, 32.09], [1.04, 3.37, 31.84], [-6.3, 6.31, 30.89], [-2.18, 3.31, 30.87], [-3.16, 6.32, 30.23], [0.15, 1.98, 29.8], [0.46, 8.2, 43.22], [-2.62, 10.38, 43.22], [0.98, 5.6, 43.46], [-5.25, 10.0, 43.46], [-2.13, 7.8, 42.29], [3.12, 6.32, 41.86], [-4.23, 9.29, 40.91], [-0.04, 6.32, 40.91], [-1.08, 9.29, 40.15], [2.07, 4.83, 39.78], [-3.87, 11.26, 38.44], [1.71, 7.31, 38.44], [-3.24, 8.59, 38.44], [-1.02, 7.02, 38.44], [2.07, 4.83, 37.13], [-1.08, 9.29, 36.77], [-0.03, 6.31, 35.95], [-4.23, 9.29, 35.95], [3.12, 6.31, 35.12], [-2.14, 7.8, 34.76], [0.35, 8.28, 33.45], [-2.51, 10.29, 33.41], [0.96, 5.63, 33.45], [-5.22, 9.99, 33.46], [-2.09, 7.79, 32.15], [3.12, 6.33, 31.77], [-4.34, 9.22, 30.93], [0.04, 6.4, 30.88], [-1.35, 9.29, 30.1], [2.04, 4.82, 29.79]], "largest_force_eV_per_A": 0.033}, "notes_on_the_results": {"warnings": ["Spin–orbit coupling may close or invert PbS's gap, so its edges may be out by a few tenths of an eV.", "The joined cell has rearranged, moving an atom of S in PbS by 1.5 Å, and another search could end elsewhere.", "The comparison with measurements had no search of the whole zone, and took every spin–orbit shift from r²SCAN, so it doesn't test how the edges of PbS are found here."], "why_null": "Values of electron_barrier_eV, hole_barrier_eV, interface_dipole_eV and other_endings that aren't known to be sound are left out."}, "run_times": ["structure search with the learned potential PET-MAD and D3 (126 atoms): 335 s on 16 vCPUs (AMD EPYC).", "r²SCAN+rVV10 potentials and edges of a bulk crystal in our DFT code (2 atoms): 5 s on 16 vCPUs (AMD EPYC).", "HSE06 band edges of a bulk crystal in our DFT code (2 atoms): 8 s on 16 vCPUs (AMD EPYC).", "r²SCAN+rVV10 relaxation of a slab in our DFT code, 7 runs (60 to 126 atoms): 65 to 1,075 s each on 16 vCPUs (AMD EPYC, Intel Xeon).", "r²SCAN+rVV10 single point of a slab in our DFT code, 3 runs (126 atoms): 283 to 326 s each on 60 vCPUs (AMD EPYC, Intel Xeon).", "r²SCAN+rVV10 single point of a slab in our DFT code, 4 runs (60 to 66 atoms): 84 to 210 s each on 16 vCPUs (AMD EPYC).", "HSE06 band edges of PbS, at listed points and over the zone, in our DFT code (2 atoms): 9 s on 16 vCPUs (AMD EPYC).", "HSE06 band edges of PbS over the zone, without and with spin–orbit coupling, each started from r²SCAN, in our DFT code (2 atoms): 54 s on 16 vCPUs (Intel Xeon)."]}